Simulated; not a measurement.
{"material": "C2/c Ta₂O₅(100) on Pnma YFeO₃(110)", "family": "junctions of semiconductors and insulators", "design": {"substrate": "YFeO3", "film": "Ta2O5", "fit": 1}, "method": "One abrupt interface between two stoichiometric slabs in vacuum, at 0 K, with the film strained to the substrate. Indices are on the axes of each space group's standard setting. Each crystal was relaxed beforehand in r²SCAN+rVV10 in VASP. The learned potential PET-MAD ranked its faces and endings, and with D3 chose the arrangement, and but for magnetic metals and some other magnets set the film's thinning and inner displacements and each slab's far face, which DFT holds as they are. r²SCAN+rVV10 in our DFT code (PAW, 480 eV, dipole correction) relaxed up to 6 Å on each side of the interface, and the same atoms of each slab alone, for up to three pairs of endings. The values are those of the pair with the highest work of separation less the cost of its two cuts, which is the potential's less what the bare slabs gain in DFT. Band edges are those of the unstrained bulk crystals in HSE06, plus any spin–orbit shift from r²SCAN in VASP, lined up by the atoms' potentials in each slab's middle, and followed to the interface along any field there.", "check_against_measurements": {"summary": "The valence offsets were compared with published measurements on 103 pairs, whatever face was measured, and the conduction offsets on 40, many of them derived from measured gaps. They were 0.91 and 0.93 eV off (root mean square). Half of the valence offsets were within 0.38 eV, but 19 missed by over 1 eV, and the worst by 3.9 eV. Sorted afterwards, those with a face that is said to be made neutral by a partly filled plane, or with a warning of a field, did no better than predicting no change, and those with a gap of over 6 eV were about 1.2 eV off. The work and the dipole are unchecked. About a fifth of the library was added after this comparison: most of its magnets, ordered alloys and semimetals, every crystal of over 24 atoms, and those with Pr, Nd or a noble gas.", "properties": {"valence offset": {"bar": "missed, with a mean error in a change of 0.92 eV, against a bar of 0.35 and 1.76 for predicting no change", "least_change_taken_as_resolved": "0.95 eV"}, "conduction offset": {"bar": "missed, with a mean error in a change of 0.70 eV, against a bar of 0.35 and 1.42 for predicting no change", "least_change_taken_as_resolved": "0.95 eV"}}}, "known_limit": "Our DFT code often warns that a k-mesh, which is shifted off Γ, lacks the crystal's symmetry. For 107 bulk crystals with that warning, the HSE06 gaps were within 0.1 eV of VASP's. Its effect on the slabs is untested.", "warnings": ["HSE06 can miss a magnet's gap by over 1 eV. It makes those of iron(III)'s and chromium(III)'s oxides too wide, and those of manganese(II)'s compounds too narrow.", "This is the B form of Ta₂O₅, which is made under pressure, and not the form of usual films.", "Nothing tests how far the two crystals would react in time, or whether this interface could be grown. Other faces, endings or oxygen contents can give very different values."], "caution": "Some of these results are doubtful; see the notes after them.", "substrate": {"formula": "YFeO3", "space_group": "Pnma", "lattice_lengths_A": [5.588, 7.568, 5.253], "face": "(110)", "cells_in_the_ending": 1, "outer_planes_before_relaxing": "O₂, YO at 0.6 Å, Fe₂ at 1.3 Å, YO at 2.0 Å (the cut goes through a plane of YO₃, and leaves it partly filled, with O₂)", "on_the_relaxed_bare_face": "each element's outermost atom lies at a depth of 0.0 Å for O, 0.5 Å for Y and 1.2 Å for Fe", "space_group_note": "The group is that without the spins. The cell was relaxed in a magnetic order of lower symmetry.", "hse06_gap_eV": 3.63, "r2scan_rvv10_gap_without_spin_orbit_coupling_eV": 1.64, "spin_orbit_coupling_included": false, "bare_ionisation_energy_eV": 7.04, "bare_electron_affinity_eV": 3.41}, "film": {"formula": "Ta2O5", "space_group": "C2/c", "lattice_lengths_A": [12.798, 4.838, 5.511], "face": "(100)", "cells_in_the_ending": 1, "outer_planes_before_relaxing": "O₂, Ta₂ at 0.8 Å, O₂ at 1.2 Å, O₂ at 2.5 Å", "on_the_relaxed_bare_face": "each element's outermost atom lies at a depth of 0.0 Å for O and 0.9 Å for Ta", "note": "The lattice lengths are the unstrained crystal's, and the bare levels the strained film's.", "hse06_gap_eV": 4.69, "r2scan_rvv10_gap_without_spin_orbit_coupling_eV": 3.68, "spin_orbit_coupling_included": true, "bare_ionisation_energy_eV": 8.94, "bare_electron_affinity_eV": 4.25}, "fit": "2 cells of Ta₂O₅(100) on 1 of YFeO₃(110), with [001] along [001], in 49.4 Å² and 184 atoms; the film is strained by −2.8% and −4.7% in the plane and +2.6% along its normal", "values": {"valence_offset_eV": -0.34, "conduction_offset_eV": 0.72, "work_of_separation_J_per_m2": 1.72, "shortest_distance_across_A": 2.04, "interface_dipole_eV": 1.56, "alignment": "straddling (type I), with the lower conduction edge in YFeO₃ and the higher valence edge in YFeO₃"}, "standard_errors": {}, "definitions": {"valence_offset_eV": "The film's valence edge less the substrate's.", "conduction_offset_eV": "The film's conduction edge less the substrate's.", "work_of_separation_J_per_m2": "The energy to part the interface into two relaxed slabs, with the film still strained.", "shortest_distance_across_A": "The shortest distance between an atom of the substrate and one of the film.", "interface_dipole_eV": "How far joining raises the film's levels against the substrate's, from where a common vacuum level puts them."}, "search": ["the learned potential PET-MAD, with D3's dispersion, relaxed 64 placings of 2 pairs of endings, and has a work of separation of 1.76 J/m² for this one", "YFeO₃ ends, before relaxing and in one cell of its face, in O₂, YO at 0.6 Å, Fe₂ at 1.3 Å, YO at 2.0 Å (the cut goes through a plane of YO₃, and leaves it partly filled, with O₂)", "Ta₂O₅ ends, before relaxing and in one cell of its face, in O₂, Ta₂ at 0.8 Å, O₂ at 1.2 Å, O₂ at 2.5 Å", "the potential has no spin, and was given Ga in place of Fe"], "other_endings": ["in the same DFT with YFeO₃ ending in Y, O₂ at 0.4 Å, O at 0.8 Å, Fe₂ at 1.4 Å (the cut goes through a plane of O₄, and leaves it partly filled, with O₂), which ranks 0.18 J/m² behind: valence offset −1.14 eV, conduction offset −0.08 eV, dipole +2.06 eV and work of separation 1.58 J/m², with a bare ionisation energy of 5.74 eV for YFeO₃ and Ta–O nearest across (its joined cell's furthest atom, of O, moved 0.60 Å)"], "bonding": "shortest distance across 2.04 Å (Ta–O, the film's atom first); contacts within 1.17 times their covalent radii and 0.7 Å of both atoms' shortest: Ta–O 6.1 per nm² at 2.04–2.26 Å, O–Y 8.1 per nm² at 2.26–2.54 Å", "magnetism": ["bulk YFeO₃ is antiferromagnetic, with 4.0 µB on Fe, which came lowest from 4 collinear starts in VASP's r²SCAN before it was relaxed, by 82 meV for each magnetic atom; longer and non-collinear orders weren't tried, and the real crystal's may differ", "in our DFT code's spheres, which differ from VASP's, its magnetic atoms nearest the interface have 3.4 to 3.6 µB on Fe, against 3.4 to 3.5 µB on Fe at the bare face; inside the slab they have 3.8 µB on Fe", "YFeO₃'s cells are counted as magnetic ones, and its slab's moments needn't cancel", "YFeO₃'s edges leave out spin–orbit coupling", "with spins started as in the bulk, the joined cell has 0.0 µB, and its parts 0.0"], "moments_of_the_structures_atoms_bohr_magnetons": [-0.25, -0.17, -0.01, -0.23, -3.42, -3.53, -0.1, -0.0, -0.08, -0.03, 0.04, 0.02, 0.0, -0.07, 3.73, 3.71, 0.01, -0.0, 0.01, -0.01, 0.01, -0.01, 0.0, -0.02, -3.76, -3.78, -0.01, -0.0, 0.01, 0.02, -0.01, -0.0, -0.0, 0.02, 3.79, 3.79, 0.01, 0.0, -0.0, -0.01, 0.01, 0.0, 0.0, -0.01, -3.79, -3.79, -0.01, 0.0, 0.0, 0.01, -0.01, -0.0, -0.0, 0.01, 3.79, 3.79, 0.01, -0.0, -0.0, -0.01, 0.01, -0.0, 0.0, -0.01, -3.79, -3.79, -0.02, 0.0, -0.0, 0.01, -0.02, -0.0, 0.0, 0.01, 3.78, 3.8, 0.03, 0.0, 0.0, -0.02, 0.02, 0.01, -0.0, -0.03, -3.73, -3.74, 0.1, -0.0, -0.0, -0.01, 0.05, 0.11, 0.0, 0.09, 3.44, 3.55, 0.18, 0.0, 0.11, 0.18, -0.0, -0.0, 0.0, 0.0, -0.0, -0.0, -0.0, -0.0, -0.0, -0.0, 0.0, 0.0, -0.0, -0.0, -0.0, -0.0, 0.0, 0.0, 0.0, 0.0, 0.0, 0.0, 0.0, 0.0, 0.0, 0.0, 0.0, 0.0, 0.0, 0.0, 0.0, 0.0, 0.0, 0.0, 0.0, 0.0, 0.0, 0.01, 0.0, 0.0, 0.01, 0.0, -0.0, -0.0, 0.0, 0.0, -0.0, -0.0, -0.0, -0.0, 0.0, 0.0, 0.0, 0.0, -0.0, -0.0, -0.0, -0.0, 0.0, 0.0, 0.0, 0.0, 0.0, 0.0, 0.0, 0.0, 0.0, 0.0, 0.0, 0.0, 0.0, 0.0, 0.0, 0.0, 0.0, 0.0, 0.0, 0.0, 0.0, 0.01, 0.0, 0.01, 0.01, 0.01], "structure": {"cell_A": [[5.253, 0.0, 0.0], [0.0, 9.408, 0.0], [0.0, 0.0, 56.0]], "symbols": "O O Y O Fe Fe O Y O O O O Y O Fe Fe O Y O O O O Y O Fe Fe O Y O O O O Y O Fe Fe O Y O O O O Y O Fe Fe O Y O O O O Y O Fe Fe O Y O O O O Y O Fe Fe O Y O O O O Y O Fe Fe O Y O O O O Y O Fe Fe O Y O O O O Y O Fe Fe O Y O O O O Ta Ta O O O O O O Ta Ta O O O O Ta Ta O O O O O O Ta Ta O O O O Ta Ta O O O O O O Ta Ta O O O O Ta Ta O O O O O O Ta Ta O O O O Ta Ta O O O O O O Ta Ta O O O O Ta Ta O O O O O O Ta Ta O O", "substrate_atoms": 100, "positions_from_the_learned_potential_A": [[0.54, 9.02, 7.26], [3.39, 1.25, 7.67], [2.55, 8.66, 7.74], [3.7, 6.58, 7.82], [2.51, 5.6, 8.75], [5.03, 0.72, 8.47], [1.21, 4.36, 8.94], [2.59, 2.5, 9.3], [1.83, 7.23, 9.49], [4.13, 8.87, 9.68], [1.54, 0.53, 9.68], [4.78, 2.26, 9.71], [4.96, 6.83, 9.77], [3.69, 4.8, 10.05], [0.09, 3.87, 10.66], [2.53, 8.58, 10.76], [1.64, 2.9, 11.36], [0.08, 0.93, 11.52], [0.58, 5.53, 11.57], [3.62, 7.2, 11.79], [1.0, 8.29, 11.92], [3.18, 0.58, 11.99], [2.74, 5.14, 12.14], [4.25, 3.19, 12.29], [2.63, 2.21, 12.93], [0.0, 6.91, 12.93], [1.01, 1.22, 13.55], [2.53, 8.67, 13.74], [2.05, 3.86, 13.88], [4.24, 5.56, 14.04], [1.62, 6.61, 14.06], [4.67, 8.31, 14.23], [5.15, 3.5, 14.37], [3.64, 1.55, 14.55], [0.0, 0.55, 15.18], [2.63, 5.26, 15.18], [1.62, 8.96, 15.8], [0.1, 7.01, 15.98], [0.58, 2.2, 16.13], [3.64, 3.9, 16.29], [1.01, 4.95, 16.31], [3.21, 6.65, 16.47], [2.73, 1.84, 16.62], [4.24, 9.29, 16.8], [2.63, 8.3, 17.42], [0.0, 3.6, 17.42], [1.01, 7.3, 18.05], [2.53, 5.35, 18.23], [2.05, 0.54, 18.37], [4.24, 2.24, 18.54], [1.62, 3.29, 18.56], [4.67, 4.99, 18.72], [5.15, 0.18, 18.86], [3.64, 7.63, 19.05], [0.0, 6.64, 19.67], [2.63, 1.94, 19.67], [1.62, 5.64, 20.3], [0.1, 3.69, 20.48], [0.58, 8.29, 20.62], [3.64, 0.58, 20.79], [1.01, 1.63, 20.81], [3.21, 3.33, 20.97], [2.73, 7.93, 21.11], [4.24, 5.97, 21.3], [2.63, 4.98, 21.92], [0.0, 0.28, 21.92], [1.01, 3.99, 22.54], [2.53, 2.03, 22.73], [2.05, 6.63, 22.87], [4.24, 8.33, 23.03], [1.62, 9.38, 23.05], [4.67, 1.67, 23.22], [5.15, 6.27, 23.36], [3.64, 4.31, 23.54], [0.0, 3.32, 24.18], [2.62, 8.02, 24.18], [1.63, 2.34, 24.79], [0.09, 0.39, 24.94], [0.57, 4.97, 25.09], [3.64, 6.65, 25.2], [1.0, 7.75, 25.31], [3.18, 0.0, 25.51], [2.72, 4.59, 25.53], [4.27, 2.62, 25.79], [2.66, 1.7, 26.41], [5.19, 6.34, 26.35], [1.0, 0.74, 27.02], [2.39, 8.22, 27.32], [2.04, 3.28, 27.36], [4.19, 4.92, 27.37], [1.55, 6.16, 27.45], [4.52, 7.72, 27.62], [5.11, 2.97, 28.04], [3.65, 1.04, 28.08], [5.08, 9.38, 28.31], [2.48, 4.78, 28.46], [1.07, 8.67, 29.39], [0.1, 6.44, 29.42], [0.91, 4.41, 29.45], [3.29, 5.81, 29.66], [1.17, 2.43, 48.73], [3.8, 7.68, 48.74], [4.91, 1.67, 47.85], [2.28, 8.43, 47.84], [3.28, 0.64, 47.82], [0.65, 0.06, 47.82], [2.47, 7.86, 46.05], [5.09, 2.25, 46.05], [4.43, 9.39, 44.7], [1.81, 0.72, 44.7], [2.83, 8.54, 44.32], [0.2, 1.57, 44.32], [1.14, 7.78, 43.44], [3.77, 2.33, 43.43], [2.81, 9.38, 42.34], [0.18, 0.72, 42.34], [1.11, 8.61, 41.46], [3.75, 1.46, 41.45], [4.78, 7.75, 41.07], [2.16, 2.35, 41.08], [4.07, 0.79, 39.7], [1.41, 9.31, 39.71], [0.68, 2.35, 38.34], [3.3, 7.75, 38.34], [4.35, 1.49, 37.95], [1.71, 8.64, 37.96], [2.65, 0.72, 37.07], [0.03, 9.38, 37.07], [4.34, 2.32, 35.97], [1.7, 7.78, 35.99], [2.63, 1.57, 35.12], [5.25, 8.55, 35.12], [1.02, 0.76, 34.74], [3.65, 9.39, 34.7], [0.44, 7.97, 33.39], [2.97, 2.28, 33.38], [2.37, 0.07, 31.81], [4.89, 0.79, 31.66], [0.68, 8.63, 31.63], [3.22, 1.75, 31.6], [4.29, 7.72, 30.94], [1.69, 2.21, 30.58], [1.17, 7.13, 48.73], [3.8, 2.97, 48.74], [4.91, 6.38, 47.85], [2.28, 3.73, 47.84], [3.28, 5.34, 47.82], [0.65, 4.76, 47.82], [2.47, 3.15, 46.05], [5.09, 6.95, 46.05], [4.43, 4.68, 44.7], [1.81, 5.42, 44.7], [2.83, 3.83, 44.32], [0.2, 6.27, 44.32], [1.14, 3.07, 43.44], [3.77, 7.03, 43.43], [2.81, 4.67, 42.34], [0.18, 5.42, 42.34], [1.11, 3.91, 41.46], [3.75, 6.17, 41.45], [4.78, 3.05, 41.07], [2.16, 7.05, 41.08], [4.07, 5.5, 39.7], [1.41, 4.61, 39.71], [0.68, 7.05, 38.34], [3.3, 3.05, 38.34], [4.35, 6.2, 37.95], [1.71, 3.94, 37.96], [2.65, 5.43, 37.07], [0.03, 4.68, 37.07], [4.34, 7.03, 35.99], [1.7, 3.09, 35.97], [2.62, 6.25, 35.14], [0.03, 3.8, 35.01], [1.04, 5.39, 34.67], [3.67, 4.67, 34.74], [0.28, 3.14, 33.23], [3.09, 6.92, 33.44], [2.32, 4.48, 31.88], [4.91, 5.27, 31.65], [0.65, 3.67, 31.39], [3.2, 6.19, 31.67], [4.31, 2.89, 30.36], [1.52, 6.94, 31.12]], "relaxed_positions_A": [[0.54, 9.02, 7.26], [3.39, 1.25, 7.67], [2.55, 8.66, 7.74], [3.7, 6.58, 7.82], [2.51, 5.6, 8.75], [5.03, 0.72, 8.47], [1.21, 4.36, 8.94], [2.59, 2.5, 9.3], [1.83, 7.23, 9.49], [4.13, 8.87, 9.68], [1.54, 0.53, 9.68], [4.78, 2.26, 9.71], [4.96, 6.83, 9.77], [3.69, 4.8, 10.05], [0.09, 3.87, 10.66], [2.53, 8.58, 10.76], [1.64, 2.9, 11.36], [0.08, 0.93, 11.52], [0.58, 5.53, 11.57], [3.62, 7.2, 11.79], [1.0, 8.29, 11.92], [3.18, 0.58, 11.99], [2.74, 5.14, 12.14], [4.25, 3.19, 12.29], [2.63, 2.21, 12.93], [0.0, 6.91, 12.93], [1.01, 1.22, 13.55], [2.53, 8.67, 13.74], [2.05, 3.86, 13.88], [4.24, 5.56, 14.04], [1.62, 6.61, 14.06], [4.67, 8.31, 14.23], [5.15, 3.5, 14.37], [3.64, 1.55, 14.55], [0.0, 0.55, 15.18], [2.63, 5.26, 15.18], [1.62, 8.96, 15.8], [0.1, 7.01, 15.98], [0.58, 2.2, 16.13], [3.64, 3.9, 16.29], [1.01, 4.95, 16.31], [3.21, 6.65, 16.47], [2.73, 1.84, 16.62], [4.24, 9.29, 16.8], [2.63, 8.3, 17.42], [0.0, 3.6, 17.42], [1.01, 7.3, 18.05], [2.53, 5.35, 18.23], [2.05, 0.54, 18.37], [4.24, 2.24, 18.54], [1.62, 3.29, 18.56], [4.67, 4.99, 18.72], [5.15, 0.18, 18.86], [3.64, 7.63, 19.05], [0.0, 6.64, 19.67], [2.63, 1.94, 19.67], [1.62, 5.64, 20.3], [0.1, 3.69, 20.48], [0.58, 8.29, 20.62], [3.64, 0.58, 20.79], [1.01, 1.63, 20.81], [3.21, 3.33, 20.97], [2.73, 7.93, 21.11], [4.24, 5.97, 21.3], [2.63, 4.98, 21.92], [0.0, 0.28, 21.92], [1.01, 3.99, 22.54], [2.53, 2.03, 22.73], [2.05, 6.63, 22.87], [4.24, 8.33, 23.03], [1.62, 9.38, 23.05], [4.67, 1.67, 23.22], [5.15, 6.27, 23.36], [3.64, 4.31, 23.54], [0.01, 3.32, 24.19], [2.62, 8.02, 24.2], [1.64, 2.33, 24.78], [0.08, 0.4, 24.95], [0.59, 4.98, 25.09], [3.64, 6.63, 25.2], [0.98, 7.76, 25.34], [3.19, -0.01, 25.54], [2.72, 4.57, 25.53], [4.28, 2.62, 25.81], [2.67, 1.7, 26.45], [5.17, 6.34, 26.37], [0.96, 0.72, 27.06], [2.36, 8.24, 27.34], [2.0, 3.3, 27.33], [4.2, 4.9, 27.39], [1.56, 6.17, 27.48], [4.49, 7.72, 27.67], [5.14, 2.95, 28.07], [3.62, 1.06, 28.09], [5.05, 9.38, 28.38], [2.51, 4.79, 28.47], [1.1, 8.64, 29.41], [0.11, 6.44, 29.45], [0.91, 4.4, 29.47], [3.29, 5.84, 29.7], [1.16, 2.42, 48.74], [3.78, 7.68, 48.75], [4.89, 1.67, 47.86], [2.27, 8.43, 47.86], [3.27, 0.64, 47.83], [0.64, 0.06, 47.83], [2.45, 7.85, 46.06], [5.08, 2.25, 46.06], [4.42, 9.38, 44.72], [1.79, 0.71, 44.71], [2.82, 8.53, 44.33], [0.19, 1.57, 44.33], [1.13, 7.78, 43.45], [3.76, 2.33, 43.44], [2.8, 9.38, 42.35], [0.16, 0.72, 42.35], [1.09, 8.61, 41.47], [3.73, 1.46, 41.46], [4.76, 7.75, 41.08], [2.14, 2.34, 41.09], [4.05, 0.79, 39.71], [1.39, 9.31, 39.72], [0.67, 2.35, 38.35], [3.29, 7.75, 38.35], [4.34, 1.49, 37.96], [1.7, 8.64, 37.97], [2.64, 0.72, 37.08], [0.01, 9.38, 37.08], [4.34, 2.32, 35.98], [1.7, 7.78, 36.0], [2.63, 1.56, 35.14], [5.25, 8.54, 35.13], [1.01, 0.76, 34.76], [3.65, 9.39, 34.72], [0.46, 7.97, 33.4], [2.97, 2.29, 33.4], [2.4, 0.07, 31.81], [4.9, 0.79, 31.67], [0.71, 8.63, 31.64], [3.25, 1.76, 31.62], [4.31, 7.73, 30.98], [1.7, 2.2, 30.59], [1.16, 7.13, 48.74], [3.78, 2.97, 48.75], [4.89, 6.38, 47.86], [2.27, 3.73, 47.86], [3.27, 5.34, 47.83], [0.64, 4.76, 47.83], [2.45, 3.15, 46.06], [5.08, 6.95, 46.06], [4.42, 4.68, 44.72], [1.79, 5.42, 44.71], [2.82, 3.83, 44.33], [0.19, 6.27, 44.33], [1.13, 3.07, 43.45], [3.76, 7.03, 43.44], [2.8, 4.67, 42.35], [0.16, 5.42, 42.35], [1.09, 3.9, 41.47], [3.73, 6.16, 41.46], [4.76, 3.05, 41.08], [2.14, 7.05, 41.09], [4.05, 5.49, 39.71], [1.39, 4.61, 39.72], [0.67, 7.05, 38.35], [3.29, 3.05, 38.35], [4.34, 6.19, 37.96], [1.7, 3.94, 37.97], [2.64, 5.42, 37.08], [0.01, 4.68, 37.08], [4.34, 7.03, 36.0], [1.7, 3.1, 35.98], [2.62, 6.25, 35.15], [0.02, 3.79, 35.02], [1.04, 5.39, 34.68], [3.68, 4.67, 34.76], [0.27, 3.13, 33.24], [3.11, 6.94, 33.47], [2.33, 4.48, 31.9], [4.9, 5.26, 31.65], [0.68, 3.67, 31.41], [3.21, 6.21, 31.7], [4.31, 2.88, 30.37], [1.52, 6.91, 31.16]], "largest_force_eV_per_A": 0.07}, "notes_on_the_results": {"warnings": ["YFeO₃'s bare levels, and so the dipole, are those of its partly filled plane, and may be far from a real surface's. So may the line-up, where the crystals hardly bond."]}, "run_times": ["structure search with the learned potential PET-MAD and D3 (184 atoms): 531 s on 16 vCPUs (AMD EPYC).", "r²SCAN+rVV10 potentials and edges of a bulk crystal in our DFT code, 2 runs (14 to 20 atoms): 9 to 20 s each on 16 vCPUs (Intel Xeon).", "HSE06 band edges of a bulk crystal in our DFT code, 2 runs (14 to 20 atoms): 10 to 21 s each on 16 vCPUs (AMD EPYC).", "r²SCAN+rVV10 relaxation of a slab in our DFT code, 5 runs (84 to 184 atoms): 82 to 2,297 s each on 16 vCPUs (AMD EPYC).", "r²SCAN+rVV10 single point of a slab in our DFT code, 5 runs (84 to 184 atoms): 34 to 389 s each on 16 vCPUs (AMD EPYC)."]}